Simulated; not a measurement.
{"subject": "a clean grain boundary", "material": "NiSi2 (fluorite)", "boundary": "Σ13 (431)[-111] symmetric tilt boundary", "method": "Plane-wave PAW DFT in our DFT code, at 0 K, without vibrations or spin–orbit coupling. The cell is a periodic bicrystal of 144 atoms, with two equivalent boundaries about 13 Å apart. r²SCAN relaxed its atoms (to 0.01 eV/Å, from a shaken start in place of the program's test for saddles) and its third vector, with the other two held at r²SCAN's bulk lattice. The boundary's energy is the bicrystal's excess over the perfect crystal, on the same k-points in the plane. The work of separation is the energy to part one boundary into two faces in the same repeat, so it has no plastic work and no larger reconstruction. The faces are as the cut leaves them, and may keep part of the boundary. r²SCAN relaxed the faces on a coarser mesh, and their energy is on the bicrystal's. The values in PBEsol and RPBE are single points on r²SCAN's structures, scaled evenly to each method's own bulk volume. The bicrystal's mesh has 48 k-points, a Gaussian smearing of 0.15 eV is extrapolated to none, and the smooth cutoff's middle is 480 eV in r²SCAN, 450 eV in PBEsol and 450 eV in RPBE. The search for lower electronic states was on for these energies.", "search": "Potentials only proposed the structures. 5,134 trials, many with annealing, varied the grains' slide and the boundary's number of atoms, in one coincidence cell alone, at the crystal's own composition. Most ran on the learned potential NEP89, and the learned potential PET-MAD ranked the best. The first two searches, which were independent, did not end on the same energy. r²SCAN relaxed 4 candidates, and this is the lowest that ended soundly, or the simplest within 0.003 J/m² plus 0.7% of it. The cut is the weakest that the potential found among 123 flat and wavy ones.", "lab_check": "Our energies of conducting compounds' boundaries have no lab check, as we found no usable measurement.", "our_tests": "These are of samples from all our crystals. Of 62 boundaries searched again, about three times as long and from other seeds, 4 fell by 3 to 5% in energy and no other by over 1%. In 30, grains 1.7 times as thick changed the energy by 1.3% on average (at most 6.5%), and the excess volume by 0.03 Å (10% of its mean). Relaxing 13 again, with no symmetry and the program's own tolerances and test for saddles, left 12 within 0.5%, while one grain of the other transformed. On six, VASP's r²SCAN was within 3% of our DFT code's in the work of separation, and in the energy within 4%, or 0.003 J/m² for a twin of 0.02.", "doubts": ["Its work of separation is an upper bound, as a larger repeat or a further search may find a weaker cut."], "geometry": {"relation": "The upper grain is the lower one turned by 180° about the boundary's normal.", "disorientation_deg": 27.8, "lower_grain's_directions": {"x": "[-111]", "y": "[2-57]"}, "r²SCAN_lattice_constants_A": [5.386, 5.386, 5.386], "in_series": ["symmetric tilt about [-111], at 27.8° (the tilt angle, which is 0° on (110))"]}, "boundary_energy_J_m2": {"r²SCAN": 0.985, "PBEsol": 1.004, "RPBE": 0.85}, "work_of_separation_J_m2": {"r²SCAN": 1.72, "PBEsol": 1.94, "RPBE": 1.29}, "agreement": "The methods agree on the sign of the boundary's energy, and span 16% of r²SCAN's value. The methods agree on the sign of the work of separation, and span 38% of r²SCAN's value.", "r²SCAN_form": {"about": "A bond joins unlike atoms within 2.92 Å, so any between like atoms go uncounted. An atom is disturbed if its nearest shells, of twelve or more atoms, lie, as a root mean square, over a tenth of the shortest bond from their places in either grain. A hole's radius is the distance from its middle to the nearest nucleus. Counts are for one boundary.", "excess_volume_A3_per_A2": 0.37, "repeat_in_coincidence_cells": 1, "repeat's_area_A2": 74.0, "the_boundary's_plane_is": "no mirror or glide plane", "disturbed_atoms_per_nm2": 56.8, "net_bonds_missing_per_nm2": 12.2, "bonds_cut_in_separation_per_nm2": 13.5, "shortest_distances_A": {"bicrystal": {"Ni–Ni": 2.72, "Ni–Si": 2.2, "Si–Si": 2.3}, "bulk": {"Ni–Ni": 3.81, "Ni–Si": 2.33, "Si–Si": 2.69}}, "roomiest_hole's_radius_A": {"bicrystal": 2.35, "bulk": 2.33}}, "r²SCAN_sites": {"about": "The 12 most disturbed of the boundary's unlike sites, and then the bulk's.", "columns": ["element", "height_over_the_boundary_A", "in_each_repeat", "bonds", "shortest_bond_A", "mean_bond_A", "voronoi_volume_A3", "bader_charge_e"], "rows": [["Si", 0.13, 1, 1, 2.22, 2.22, 17.5, 0.38], ["Si", -0.22, 1, 4, 2.35, 2.44, 16.1, 0.24], ["Si", -0.61, 1, 4, 2.2, 2.23, 12.8, 0.61], ["Si", -0.47, 1, 3, 2.27, 2.28, 14.3, 0.38], ["Ni", -0.59, 1, 7, 2.2, 2.26, 11.1, -1.27], ["Ni", 0.82, 1, 6, 2.2, 2.28, 13.0, -0.83], ["Si", 0.86, 1, 3, 2.25, 2.3, 14.5, 0.42], ["Si", -0.65, 1, 4, 2.33, 2.38, 15.9, 0.42], ["Ni", 1.28, 1, 7, 2.24, 2.3, 11.8, -0.97], ["Si", -1.88, 1, 3, 2.26, 2.34, 15.5, 0.35], ["Si", -1.37, 1, 3, 2.28, 2.33, 15.2, 0.25], ["Ni", -1.35, 1, 6, 2.22, 2.32, 13.8, -0.66], ["Ni", "bulk", null, 8, 2.33, 2.33, 11.0, -0.98], ["Si", "bulk", null, 4, 2.33, 2.33, 14.0, 0.49]]}, "r²SCAN_other_forms": [{"repeat_in_coincidence_cells": 1, "boundary_energy_J_m2": 0.996, "excess_volume_A3_per_A2": 0.4}, {"repeat_in_coincidence_cells": 1, "boundary_energy_J_m2": 1.013, "excess_volume_A3_per_A2": 0.4}], "r²SCAN_structure": {"about": "The relaxed bicrystal, in Cartesian Å. One boundary lies at z = 13.05, and the other at about 0.", "cell": [[9.329, 0.0, 0.0], [3.11, 7.928, 0.0], [0.0, 0.0, 26.099]], "atoms": ["Si 5.98 5.58 0.13", "Ni 9.39 6.46 0.82", "Si 11.69 6.31 0.86", "Si 5.38 0.69 1.17", "Ni 3.09 0.96 1.28", "Si 0.77 0.83 1.31", "Si 6.86 2.89 1.47", "Ni 9.25 2.98 1.49", "Si 2.31 3.10 1.52", "Si 8.41 5.04 2.23", "Si 3.81 5.02 2.24", "Ni 6.10 5.00 2.27", "Si 5.45 7.22 2.76", "Si 10.08 7.17 2.82", "Ni 3.09 7.24 2.90", "Si 8.51 1.48 3.18", "Ni 6.21 1.41 3.27", "Si 3.86 1.43 3.33", "Si 10.03 3.55 3.67", "Si 5.37 3.50 3.81", "Ni 3.02 3.54 3.88", "Si 6.96 5.66 4.30", "Si 2.30 5.67 4.39", "Ni 9.29 5.65 4.39", "Si 8.54 7.81 4.84", "Si 3.90 7.81 4.92", "Ni 6.22 7.79 4.92", "Ni 9.30 2.04 5.32", "Si 6.97 2.03 5.36", "Si 2.30 2.00 5.40", "Ni 6.19 4.14 5.91", "Si 3.86 4.15 5.94", "Si 8.53 4.14 5.94", "Si 10.10 6.28 6.46", "Si 5.43 6.27 6.48", "Ni 3.11 6.28 6.50", "Si 8.53 0.50 6.91", "Ni 6.21 0.50 6.94", "Si 3.89 0.48 7.00", "Si 10.11 2.65 7.45", "Ni 3.11 2.61 7.51", "Si 5.43 2.63 7.52", "Si 7.01 4.76 8.02", "Ni 9.34 4.76 8.04", "Si 2.35 4.74 8.09", "Si 8.55 6.88 8.52", "Ni 6.22 6.87 8.58", "Si 3.91 6.90 8.58", "Ni 9.31 1.13 8.96", "Si 6.99 1.12 9.05", "Si 2.32 1.11 9.10", "Ni 6.27 3.24 9.59", "Si 8.62 3.25 9.67", "Si 3.88 3.24 9.68", "Ni 3.19 5.39 10.14", "Si 10.19 5.37 10.17", "Si 5.48 5.32 10.25", "Si 11.63 7.49 10.49", "Ni 9.30 7.51 10.56", "Si 7.02 7.44 10.68", "Si 0.76 1.75 11.11", "Ni 3.09 1.68 11.16", "Si 5.35 1.72 11.17", "Si 7.21 3.91 11.67", "Ni 9.52 3.90 11.70", "Si 8.67 6.00 12.35", "Ni 6.30 5.89 12.37", "Si 3.89 5.77 12.40", "Si 5.36 7.93 12.44", "Ni 0.03 0.05 12.46", "Si 7.10 0.20 12.58", "Si 2.23 3.41 12.83", "Si 6.46 2.35 13.18", "Ni 3.05 1.47 13.87", "Si 0.75 1.61 13.91", "Si 7.06 7.24 14.22", "Ni 9.35 6.96 14.33", "Si 11.67 7.09 14.36", "Si 5.58 5.04 14.52", "Ni 3.19 4.95 14.54", "Si 10.13 4.83 14.56", "Si 4.03 2.89 15.28", "Si 8.63 2.91 15.29", "Ni 6.34 2.93 15.32", "Si 6.99 0.71 15.81", "Si 2.36 0.76 15.87", "Ni 9.35 0.69 15.95", "Si 3.93 6.45 16.23", "Ni 6.23 6.52 16.31", "Si 8.58 6.50 16.38", "Si 2.41 4.37 16.72", "Si 7.07 4.42 16.86", "Ni 9.42 4.39 16.93", "Si 5.48 2.27 17.35", "Si 10.14 2.26 17.44", "Ni 3.15 2.28 17.44", "Si 3.90 0.12 17.89", "Si 8.54 0.12 17.97", "Ni 6.22 0.13 17.97", "Ni 3.14 5.89 18.37", "Si 5.47 5.90 18.41", "Si 10.14 5.92 18.45", "Ni 6.25 3.78 18.96", "Si 8.58 3.78 18.98", "Si 3.91 3.79 18.98", "Si 2.34 1.65 19.51", "Si 7.01 1.66 19.52", "Ni 9.33 1.65 19.55", "Si 3.90 7.43 19.96", "Ni 6.23 7.43 19.99", "Si 8.55 7.45 20.05", "Si 2.33 5.28 20.49", "Ni 9.32 5.32 20.56", "Si 7.01 5.30 20.57", "Si 5.43 3.17 21.07", "Ni 3.10 3.17 21.09", "Si 10.09 3.19 21.14", "Si 3.89 1.05 21.57", "Ni 6.22 1.06 21.63", "Si 8.53 1.03 21.63", "Ni 3.13 6.80 22.01", "Si 5.45 6.81 22.10", "Si 10.12 6.82 22.15", "Ni 6.17 4.69 22.64", "Si 3.82 4.67 22.72", "Si 8.56 4.69 22.73", "Ni 9.25 2.54 23.19", "Si 2.24 2.56 23.22", "Si 6.96 2.61 23.30", "Si 0.81 0.44 23.54", "Ni 3.14 0.42 23.61", "Si 5.42 0.48 23.73", "Si 11.68 6.18 24.16", "Ni 9.35 6.25 24.21", "Si 7.09 6.20 24.22", "Si 5.22 4.01 24.72", "Ni 2.92 4.02 24.75", "Si 3.77 1.93 25.39", "Ni 6.14 2.04 25.42", "Si 8.55 2.16 25.45", "Si 7.08 0.00 25.49", "Ni 12.41 7.88 25.51", "Si 5.34 7.73 25.62", "Si 10.20 4.52 25.88"]}, "run_times": ["search for the boundary's low forms, on the learned potential NEP89 (in LAMMPS) and the learned potential PET-MAD, 4 runs: 1,434 to 1,872 s each on 16 vCPUs (AMD EPYC, Intel Xeon).", "r²SCAN relaxation of the bulk, in our DFT code (3 atoms): 19 s on 16 vCPUs (AMD EPYC).", "r²SCAN relaxation of one form of the boundary, with single points of it and of the perfect crystal, in our DFT code, 4 runs (144 atoms): 201 to 372 s each on 32 vCPUs (AMD EPYC).", "r²SCAN single points of the bicrystal and the perfect crystal, in our DFT code, 3 runs (144 atoms): 488 to 534 s each on 32 vCPUs (AMD EPYC).", "search for the weakest cut, on the learned potential PET-MAD (144 atoms): 103 s on 16 vCPUs (Intel Xeon).", "r²SCAN relaxation and single point of the cleaved cell, in our DFT code (144 atoms): 673 s on 32 vCPUs (AMD EPYC).", "PBEsol relaxation of the bulk, in our DFT code (3 atoms): 17 s on 16 vCPUs (AMD EPYC).", "PBEsol single points of the bicrystal and the perfect crystal, in our DFT code (144 atoms): 477 s on 32 vCPUs (AMD EPYC).", "PBEsol single point of the cleaved cell, in our DFT code (144 atoms): 382 s on 32 vCPUs (AMD EPYC).", "RPBE relaxation of the bulk, in our DFT code (3 atoms): 24 s on 16 vCPUs (AMD EPYC).", "RPBE single points of the bicrystal and the perfect crystal, in our DFT code (144 atoms): 254 s on 32 vCPUs (AMD EPYC).", "RPBE single point of the cleaved cell, in our DFT code (144 atoms): 299 s on 32 vCPUs (AMD EPYC)."]}